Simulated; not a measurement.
{"step": "PhEt* → cyclo[C(CHCH3)CHCHCHCHCH]* + H*", "abbreviations": {"PhEt": "ethylbenzene, C8H10"}, "face": "Ru(10-11)", "method": "r²SCAN+rVV10 single points in two plane-wave PAW programs, our DFT code and VASP 6.6.1 (at 600 eV, mostly on its GW or hard potentials, with real-space projectors and from a rough start in RPBE), on a saddle and the minima on its two sides, as rev-vdW-DF2 made them from a learned potential's path. They share the slab of 56 atoms, the k-mesh and the smearing. Both values are without spin, so that they can be compared. rev-vdW-DF2 found no moment at the saddle, though r²SCAN may have a lower, magnetic state. The minima needn't be the lowest states of the reactants and products, and a star marks what is adsorbed. This tests the programs, and says nothing of the functional's own error.", "bonded": {"before": "C to 1 Ru (×4); H to 1 Ru; C to 2 Ru (×3)", "top": "C to 1 Ru (×4); H to 1 Ru; C to 2 Ru (×3)", "after": "C to 1 Ru (×6); H to 2 Ru"}, "top_above_the_minimum_before_it_eV": {"our DFT code": 0.048, "VASP": 0.048, "difference": "0.000 eV, of values near zero"}, "top_above_the_minimum_after_it_eV": {"our DFT code": 0.645, "VASP": 0.646, "difference": "0.001 eV, 0.2% of their mean size"}, "run_times": ["r²SCAN+rVV10 single point on a slab in our DFT code, with a search for lower electronic states, 3 runs (74 atoms): 157 to 284 s each on 16 vCPUs (AMD EPYC, Intel Xeon)."]}